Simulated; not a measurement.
{"formula": "CdSb2O4", "space_group": "C2/m", "property": "band gap", "method": {"name": "HSE06, without phonons or spin–orbit coupling, but for the values that name the coupling", "program": "dft", "known_error": "In our tests on 31 oxides and halides of Zn, Cd, Ga, In, Ge, Sn or Sb, HSE06's gap was nearly always narrower than the measured one, by 0.55 eV on average."}, "notes": ["HSE06's band edges were sought on its k-mesh, at points where the ground state's bands lie at or near their edges, and where its own levels pointed to a narrower gap. So a place that symmetry doesn't fix is usually taken from those bands, and is only rough.", "The change that spin–orbit coupling makes to the gap is from HSE06 made self-consistent with it.", "Coordinates of k are in the reciprocal axes of the conventional cell."], "values": {"band_gap_eV": 3.37, "gap_type": "indirect", "valence_top_at": "zone-boundary point k = (1, 0, 0)", "conduction_bottom_at": "near k = (0, 0.4, 0.5)", "least_direct_gap_eV": 3.49, "least_direct_gap_at": "Γ", "band_gap_with_spin_orbit_eV": 3.35, "least_direct_gap_with_spin_orbit_eV": 3.48}, "structure": {"cell": {"a": 19.068, "b": 4.075, "c": 5.83, "beta": 100.36}, "sites": [["Cd", "4i", 0.2464, 0, 0.2493], ["Sb", "4i", 0.0933, 0, 0.8341], ["Sb", "4i", 0.4096, 0, 0.7044], ["O", "4i", 0.0949, 0, 0.1844], ["O", "4i", 0.1959, 0, 0.8716], ["O", "4i", 0.3072, 0, 0.6102], ["O", "4i", 0.4103, 0, 0.0536]], "relaxed_in": "r²SCAN+rVV10", "starting_structure": "a guess, made by putting other elements into another crystal's structure, and relaxing or resizing it with learned potentials"}, "ground_state": {"method": "r²SCAN+rVV10", "program": "dft", "energy_above_hull_meV_per_atom": 17, "band_gap_eV": 2.78, "band_gap_with_spin_orbit_eV": 2.76, "magnetic_order": "none"}, "notes_on_the_results": {"notes": ["The remaining notes are on the crystal's structure and ground state.", "An estimate puts this formula's other structure higher. It rests on a stored DFT result in the DFT code's r²SCAN, shifted by a fit to the scale of the DFT code's r²SCAN+rVV10. Only the shift depends on a structure that a learned potential relaxed."]}, "run_times": {"this_property": ["HSE06 single point with band energies, 2 runs (14 atoms): 7 s (25 k-points, bands at 2 k-points) and 12 s (48 k-points, bands at 5 k-points) on 16 vCPUs (AMD EPYC).", "HSE06+SOC single point with band energies (14 atoms, 25 k-points, bands at 2 k-points): 55 s on 16 vCPUs (AMD EPYC).", "Together these used 20 vCPU-minutes."]}}